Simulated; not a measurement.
{"material": "Fm-3m Ir(110) on Pnma GdAlO₃(001)", "family": "metals on semiconductors and insulators", "design": {"substrate": "GdAlO3", "film": "Ir", "fit": 1}, "method": "One abrupt interface between two stoichiometric slabs in vacuum, at 0 K, with the film strained to the substrate. Indices are on the axes of each space group's standard setting. Each crystal was relaxed beforehand in r²SCAN+rVV10 in VASP. The learned potential PET-MAD ranked its faces and endings, and with D3 chose the arrangement, and but for magnetic metals and some other magnets set the film's thinning and inner displacements and each slab's far face, which DFT holds as they are. r²SCAN+rVV10 in our DFT code (PAW, 480 eV, dipole correction) relaxed up to 6 Å on each side of the interface, and the same atoms of each slab alone, for up to three pairs of endings. The values are those of the pair with the highest work of separation less the cost of its two cuts, which is the potential's less what the bare slabs gain in DFT. Band edges are those of the unstrained bulk crystals in HSE06, plus any spin–orbit shift from r²SCAN in VASP, lined up by the atoms' potentials in each slab's middle, and followed to the interface along any field there.", "check_against_measurements": {"summary": "The barriers were compared with published measurements on 249 pairs, whatever face was measured and with a pair's two barriers related by its measured gap, and were 0.45 eV off for electrons and 0.53 for holes (root mean square), with the largest misses on wide gaps. Their differences between two substrates under one metal beat predicting none, though for electrons only narrowly without the gaps of over 5 eV, but those between two metals on one substrate didn't: they were 0.44 eV off against 0.38, though 70% of those measured at 0.2 eV or more had the right sign. The works were compared with those of 62 pairs, mostly from liquid drops on ceramics or glass and then raised by 28% (the median by which the solid metals' calculated surface energies exceed their liquids' measured surface tensions), and were 0.76 J/m² too high on average, most of all on nitrides, SiC and diamond, and their differences were worse than predicting none (1.04 against 0.54 J/m²). The dipole is unchecked. Where two metals' barriers were calculated to differ by 0.65 eV or more, the measured difference was typically a third of that, so a ranking of metals is the calculation's, and may not hold in real contacts. The 25 electron barriers that were calculated at 0.6 eV or less, with 1.5 eV or more for holes, were 0.5 eV too low on average. About a fifth of the library was added after this comparison: most of its magnets, ordered alloys and semimetals, every crystal of over 24 atoms, and those with Pr, Nd or a noble gas. Eleven electron barriers with those metals, seven of them Cr's, were then 0.77 eV off, or 0.43 without Cr on BN, which was 2.2 eV too low. Three more were stopped unfinished.", "properties": {"electron barrier": {"bar": "missed, with an error in a change of substrate of 0.63 eV, against a bar of 0.40 and 1.31 for predicting no change", "least_change_taken_as_resolved": "0.65 eV"}, "hole barrier": {"bar": "missed, with an error in a change of substrate of 0.80 eV, against a bar of 0.40 and 1.71 for predicting no change", "least_change_taken_as_resolved": "0.8 eV"}}, "failed": {"a barrier's change between two metals on one substrate": "an error of 0.44 eV, against a bar of 0.40 and 0.38 for predicting no change", "work of separation": "an error in a change of 1.04 J/m², against a bar of 0.45 and 0.54 for predicting no change"}}, "known_limit": "Against measurements of liquid metals on crystals with a gap, this method's works of separation did worse than predicting no change. They are those of ideal, clean faces, and can be many times the measured ones, above all on diamond, SiC and nitrides. Where our DFT code holds a lanthanide's 4f shell in the core, it uses pslibrary's PAW files with an added f projector. That projector was set by agreement with VASP, so a repeat in VASP isn't wholly independent.", "warnings": ["The 4f electrons of Gd are held in the core, as for a trivalent atom, by pslibrary's PAW files with an added f projector that was set by agreement with VASP.", "Nothing tests how far the two crystals would react in time, or whether this interface could be grown. Other faces, endings or oxygen contents can give very different values."], "substrate": {"formula": "GdAlO3", "space_group": "Pnma", "lattice_lengths_A": [5.278, 7.403, 5.214], "face": "(001)", "cells_in_the_ending": 1, "outer_planes_before_relaxing": "O₂, O at 0.7 Å, Gd₂Al₂ at 1.1 Å, O at 1.5 Å", "on_the_relaxed_bare_face": "each element's outermost atom lies at a depth of 0.0 Å for O, 0.8 Å for Gd and 1.0 Å for Al", "hse06_gap_eV": 6.84, "r2scan_rvv10_gap_without_spin_orbit_coupling_eV": 5.81, "spin_orbit_coupling_included": true, "bare_ionisation_energy_eV": 7.66, "bare_electron_affinity_eV": 0.82}, "film": {"formula": "Ir", "space_group": "Fm-3m", "lattice_lengths_A": [3.833, 3.833, 3.833], "face": "(110)", "cells_in_the_ending": 1, "outer_planes_before_relaxing": "Ir, Ir at 1.4 Å, Ir at 2.7 Å", "note": "The lattice lengths are the unstrained crystal's, and the bare levels the strained film's.", "bare_work_function_eV": 5.25}, "fit": "4 cells of Ir(110) on 1 of GdAlO₃(001), with [1-10] along [100], in 39.1 Å² and 106 atoms; the film is strained by −2.6% and −3.4% in the plane and +2.4% along its normal", "values": {"electron_barrier_eV": 4.3, "hole_barrier_eV": 2.54, "work_of_separation_J_per_m2": 2.18, "shortest_distance_across_A": 1.99, "interface_dipole_eV": 0.13}, "standard_errors": {}, "definitions": {"electron_barrier_eV": "The substrate's conduction edge less the Fermi level.", "hole_barrier_eV": "The Fermi level less the substrate's valence edge.", "work_of_separation_J_per_m2": "The energy to part the interface into two relaxed slabs, with the film still strained.", "shortest_distance_across_A": "The shortest distance between an atom of the substrate and one of the film.", "interface_dipole_eV": "How far joining raises the film's levels against the substrate's, from where a common vacuum level puts them."}, "search": ["the learned potential PET-MAD, with D3's dispersion, relaxed 32 placings of 2 pairs of endings, and has a work of separation of 2.05 J/m² for this one", "GdAlO₃ ends, before relaxing and in one cell of its face, in O₂, O at 0.7 Å, Gd₂Al₂ at 1.1 Å, O at 1.5 Å", "the potential has no spin, and was given Y in place of Gd"], "other_endings": ["in the same DFT with GdAlO₃ ending in O, O at 0.4 Å, O at 1.1 Å, Gd₂Al₂ at 1.5 Å (the cut goes through a plane of O₂, and leaves it partly filled, with O), which ranks 0.15 J/m² behind: electron barrier 4.28 eV, hole barrier 2.56 eV, dipole +0.14 eV and work of separation 2.18 J/m², with a bare ionisation energy of 7.66 eV for GdAlO₃ and Ir–O nearest across (its joined cell's furthest atom, of O, moved 2.58 Å; less sure, for a rearranged joined cell and a rearranged bare slab)"], "bonding": "shortest distance across 1.99 Å (Ir–O, the film's atom first); contacts within 1.17 times their covalent radii and 0.7 Å of both atoms' shortest: Ir–O 5.1 per nm² at 1.99 Å, Ir–Gd 12.8 per nm² at 3.37–3.66 Å", "structure": {"cell_A": [[5.278, 0.0, 0.0], [0.0, 7.403, 0.0], [0.0, 0.0, 43.2]], "symbols": "O O O Gd Al Al Gd O O O O O O Gd Al Al Gd O O O O O O Gd Al Al Gd O O O O O O Gd Al Al Gd O O O O O O Gd Al Al Gd O O O O O O Gd Al Al Gd O O O O O O Gd Al Al Gd O O O Ir Ir Ir Ir Ir Ir Ir Ir Ir Ir Ir Ir Ir Ir Ir Ir Ir Ir Ir Ir Ir Ir Ir Ir Ir Ir Ir Ir Ir Ir Ir Ir Ir Ir Ir Ir", "substrate_atoms": 70, "positions_from_the_learned_potential_A": [[1.69, 3.58, 6.52], [1.69, 0.13, 6.52], [5.28, 5.55, 7.06], [2.72, 1.85, 7.35], [0.14, 7.35, 7.49], [0.14, 3.75, 7.49], [2.41, 5.55, 7.32], [5.06, 1.85, 7.56], [3.75, 3.98, 8.45], [3.76, 7.12, 8.45], [1.06, 3.98, 9.03], [1.07, 7.12, 9.03], [2.49, 1.85, 9.56], [4.99, 5.55, 9.92], [2.64, 0.0, 9.99], [2.64, 3.7, 9.99], [0.23, 1.85, 10.06], [2.77, 5.55, 10.42], [4.16, 3.37, 11.08], [4.16, 0.33, 11.08], [1.55, 3.38, 11.53], [1.55, 0.32, 11.53], [0.08, 5.55, 12.19], [2.85, 1.85, 12.54], [0.0, 0.0, 12.59], [0.0, 3.7, 12.59], [2.42, 5.55, 12.64], [5.2, 1.85, 12.98], [3.77, 4.0, 13.7], [3.77, 7.1, 13.7], [1.13, 4.0, 14.08], [1.13, 7.1, 14.08], [2.56, 1.85, 14.8], [5.06, 5.55, 15.14], [2.64, 0.0, 15.19], [2.64, 3.7, 15.19], [0.22, 1.85, 15.24], [2.72, 5.55, 15.59], [4.15, 3.4, 16.31], [4.15, 0.3, 16.31], [1.51, 3.4, 16.68], [1.51, 0.3, 16.68], [0.08, 5.55, 17.4], [2.85, 1.85, 17.75], [0.0, 0.0, 17.8], [0.0, 3.7, 17.8], [2.42, 5.55, 17.85], [5.2, 1.85, 18.2], [3.72, 4.02, 18.84], [3.72, 7.08, 18.84], [1.12, 4.01, 19.31], [1.12, 7.09, 19.31], [2.54, 1.85, 19.97], [5.03, 5.55, 20.31], [2.67, 0.01, 20.4], [2.67, 3.69, 20.4], [0.28, 1.85, 20.46], [2.74, 5.55, 20.82], [4.29, 3.49, 21.3], [4.29, 0.21, 21.3], [1.59, 3.39, 21.98], [1.6, 0.31, 21.98], [0.17, 5.55, 22.63], [2.64, 1.85, 23.33], [5.21, 0.05, 22.87], [5.21, 3.66, 22.87], [2.36, 5.55, 23.02], [5.17, 1.85, 23.22], [3.63, 3.89, 23.76], [3.64, 7.22, 23.76], [3.58, 3.7, 36.68], [4.9, 1.85, 35.42], [3.58, 3.7, 34.0], [4.9, 1.85, 32.6], [3.58, 3.7, 31.26], [4.89, 1.85, 29.87], [3.57, 3.69, 28.42], [4.92, 1.85, 27.01], [3.59, 3.72, 25.76], [3.58, 7.4, 36.68], [4.9, 5.55, 35.42], [3.58, 7.4, 34.0], [4.9, 5.55, 32.6], [3.58, 7.4, 31.26], [4.89, 5.55, 29.86], [3.58, 0.01, 28.42], [4.92, 5.55, 27.09], [3.59, 7.38, 25.76], [0.94, 3.7, 36.68], [2.26, 1.85, 35.42], [0.94, 3.7, 34.0], [2.26, 1.85, 32.6], [0.94, 3.7, 31.26], [2.27, 1.85, 29.86], [0.94, 3.69, 28.5], [2.23, 1.85, 26.98], [0.94, 3.74, 25.67], [0.94, 7.4, 36.68], [2.26, 5.55, 35.42], [0.94, 7.4, 34.0], [2.26, 5.55, 32.6], [0.94, 7.4, 31.26], [2.27, 5.55, 29.86], [0.94, 0.01, 28.5], [2.24, 5.55, 27.04], [0.94, 7.35, 25.67]], "relaxed_positions_A": [[1.69, 3.58, 6.52], [1.69, 0.13, 6.52], [5.28, 5.55, 7.06], [2.72, 1.85, 7.35], [0.14, 7.35, 7.49], [0.14, 3.75, 7.49], [2.41, 5.55, 7.32], [5.06, 1.85, 7.56], [3.75, 3.98, 8.45], [3.76, 7.12, 8.45], [1.06, 3.98, 9.03], [1.07, 7.12, 9.03], [2.49, 1.85, 9.56], [4.99, 5.55, 9.92], [2.64, 0.0, 9.99], [2.64, 3.7, 9.99], [0.23, 1.85, 10.06], [2.77, 5.55, 10.42], [4.16, 3.37, 11.08], [4.16, 0.33, 11.08], [1.55, 3.38, 11.53], [1.55, 0.32, 11.53], [0.08, 5.55, 12.19], [2.85, 1.85, 12.54], [0.0, 0.0, 12.59], [0.0, 3.7, 12.59], [2.42, 5.55, 12.64], [5.2, 1.85, 12.98], [3.77, 4.0, 13.7], [3.77, 7.1, 13.7], [1.13, 4.0, 14.08], [1.13, 7.1, 14.08], [2.56, 1.85, 14.8], [5.06, 5.55, 15.14], [2.64, 0.0, 15.19], [2.64, 3.7, 15.19], [0.22, 1.85, 15.24], [2.72, 5.55, 15.59], [4.15, 3.4, 16.31], [4.15, 0.3, 16.31], [1.51, 3.4, 16.68], [1.51, 0.3, 16.68], [0.08, 5.55, 17.4], [2.85, 1.85, 17.75], [0.0, 0.0, 17.8], [0.0, 3.7, 17.8], [2.42, 5.55, 17.85], [5.2, 1.85, 18.2], [3.76, 4.01, 18.89], [3.76, 7.1, 18.89], [1.14, 3.99, 19.31], [1.14, 7.12, 19.31], [2.55, 1.85, 20.03], [5.05, 5.55, 20.34], [2.66, 0.01, 20.43], [2.66, 3.69, 20.43], [0.24, 1.85, 20.44], [2.71, 5.55, 20.83], [4.25, 3.48, 21.39], [4.25, 0.22, 21.39], [1.57, 3.45, 22.0], [1.57, 0.25, 22.0], [0.12, 5.55, 22.75], [2.45, 1.85, 23.45], [5.18, 0.05, 22.91], [5.18, 3.65, 22.91], [2.39, 5.55, 23.06], [5.36, 1.85, 23.35], [3.64, 3.82, 23.87], [3.64, 7.29, 23.87], [3.6, 3.7, 36.79], [4.92, 1.85, 35.52], [3.59, 3.7, 34.11], [4.91, 1.85, 32.7], [3.59, 3.7, 31.36], [4.91, 1.85, 29.97], [3.59, 3.69, 28.54], [4.94, 1.85, 27.17], [3.61, 3.72, 25.87], [3.6, 7.4, 36.79], [4.92, 5.55, 35.52], [3.59, 7.4, 34.11], [4.91, 5.55, 32.7], [3.59, 7.4, 31.36], [4.91, 5.55, 29.96], [3.59, 0.01, 28.54], [4.93, 5.55, 27.22], [3.61, 7.38, 25.87], [0.96, 3.7, 36.79], [2.28, 1.85, 35.52], [0.96, 3.7, 34.11], [2.27, 1.85, 32.7], [0.95, 3.7, 31.36], [2.28, 1.85, 29.96], [0.96, 3.69, 28.6], [2.26, 1.85, 27.1], [0.97, 3.73, 25.82], [0.96, 7.4, 36.79], [2.28, 5.55, 35.52], [0.96, 7.4, 34.11], [2.27, 5.55, 32.7], [0.95, 7.4, 31.36], [2.28, 5.55, 29.96], [0.96, 0.01, 28.6], [2.26, 5.55, 27.16], [0.97, 7.37, 25.82]], "largest_force_eV_per_A": 0.044}, "run_times": ["structure search with the learned potential PET-MAD and D3 (106 atoms): 234 s on 16 vCPUs (Intel Xeon).", "r²SCAN+rVV10 potentials and edges of a bulk crystal in our DFT code (20 atoms): 5 s on 16 vCPUs (AMD EPYC).", "HSE06 band edges of a bulk crystal in our DFT code (20 atoms): 28 s on 16 vCPUs (AMD EPYC).", "r²SCAN+rVV10 relaxation of a slab in our DFT code, 4 runs (70 to 106 atoms): 98 to 1,758 s each on 16 vCPUs (AMD EPYC, Intel Xeon).", "r²SCAN+rVV10 single point of a slab in our DFT code, 4 runs (70 to 106 atoms): 61 to 1,212 s each on 16 vCPUs (AMD EPYC, Intel Xeon).", "r²SCAN+rVV10 relaxation of a slab in our DFT code (36 atoms): 30 s on 16 vCPUs (Intel Xeon).", "r²SCAN+rVV10 single point of a slab in our DFT code (36 atoms): 49 s on 16 vCPUs (Intel Xeon)."]}